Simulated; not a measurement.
{"material": "Pm-3m LaSn₃(110) on I-42d CdGeAs₂(110)", "family": "metals on semiconductors and insulators", "design": {"substrate": "CdGeAs2", "film": "LaSn3", "fit": 1}, "method": "One abrupt interface between two stoichiometric slabs in vacuum, at 0 K, with the film strained to the substrate. Indices are on the axes of each space group's standard setting. Each crystal was relaxed beforehand in r²SCAN+rVV10 in VASP. The learned potential PET-MAD ranked its faces and endings, and with D3 chose the arrangement, and but for magnetic metals and some other magnets set the film's thinning and inner displacements and each slab's far face, which DFT holds as they are. r²SCAN+rVV10 in our DFT code (PAW, 480 eV, dipole correction) relaxed up to 6 Å on each side of the interface, and the same atoms of each slab alone, for up to three pairs of endings. The values are those of the pair with the highest work of separation less the cost of its two cuts, which is the potential's less what the bare slabs gain in DFT. Band edges are those of the unstrained bulk crystals in HSE06, plus any spin–orbit shift from r²SCAN in VASP, lined up by the atoms' potentials in each slab's middle, and followed to the interface along any field there.", "check_against_measurements": {"summary": "The barriers were compared with published measurements on 249 pairs, whatever face was measured and with a pair's two barriers related by its measured gap, and were 0.45 eV off for electrons and 0.53 for holes (root mean square), with the largest misses on wide gaps. Their differences between two substrates under one metal beat predicting none, though for electrons only narrowly without the gaps of over 5 eV, but those between two metals on one substrate didn't: they were 0.44 eV off against 0.38, though 70% of those measured at 0.2 eV or more had the right sign. The works were compared with those of 62 pairs, mostly from liquid drops on ceramics or glass and then raised by 28% (the median by which the solid metals' calculated surface energies exceed their liquids' measured surface tensions), and were 0.76 J/m² too high on average, most of all on nitrides, SiC and diamond, and their differences were worse than predicting none (1.04 against 0.54 J/m²). The dipole is unchecked. Where two metals' barriers were calculated to differ by 0.65 eV or more, the measured difference was typically a third of that, so a ranking of metals is the calculation's, and may not hold in real contacts. The 25 electron barriers that were calculated at 0.6 eV or less, with 1.5 eV or more for holes, were 0.5 eV too low on average. About a fifth of the library was added after this comparison: most of its magnets, ordered alloys and semimetals, every crystal of over 24 atoms, and those with Pr, Nd or a noble gas. Eleven electron barriers with those metals, seven of them Cr's, were then 0.77 eV off, or 0.43 without Cr on BN, which was 2.2 eV too low. Three more were stopped unfinished.", "properties": {"electron barrier": {"bar": "missed, with an error in a change of substrate of 0.63 eV, against a bar of 0.40 and 1.31 for predicting no change", "least_change_taken_as_resolved": "0.65 eV"}, "hole barrier": {"bar": "missed, with an error in a change of substrate of 0.80 eV, against a bar of 0.40 and 1.71 for predicting no change", "least_change_taken_as_resolved": "0.8 eV"}}, "failed": {"a barrier's change between two metals on one substrate": "an error of 0.44 eV, against a bar of 0.40 and 0.38 for predicting no change", "work of separation": "an error in a change of 1.04 J/m², against a bar of 0.45 and 0.54 for predicting no change"}}, "known_limit": "Against measurements of liquid metals on crystals with a gap, this method's works of separation did worse than predicting no change. They are those of ideal, clean faces, and can be many times the measured ones, above all on diamond, SiC and nitrides. Our DFT code often warns that a k-mesh, which is shifted off Γ, lacks the crystal's symmetry. For 107 bulk crystals with that warning, the HSE06 gaps were within 0.1 eV of VASP's. Its effect on the slabs is untested.", "warnings": ["Nothing tests how far the two crystals would react in time, or whether this interface could be grown. Other faces, endings or oxygen contents can give very different values."], "caution": "Some of these results are doubtful; see the notes after them.", "substrate": {"formula": "CdGeAs2", "space_group": "I-42d", "lattice_lengths_A": [5.96, 5.96, 11.266], "face": "(110)", "cells_in_the_ending": 1, "outer_planes_before_relaxing": "CdGeAs₂, CdGeAs₂ at 2.2 Å", "on_the_relaxed_bare_face": "each element's outermost atom lies at a depth of 0.0 Å for As, 0.9 Å for Cd and 1.0 Å for Ge", "hse06_gap_eV": 0.45, "r2scan_rvv10_gap_without_spin_orbit_coupling_eV": 0.15, "spin_orbit_coupling_included": true, "bare_ionisation_energy_eV": 5.09, "bare_electron_affinity_eV": 4.63}, "film": {"formula": "LaSn3", "space_group": "Pm-3m", "lattice_lengths_A": [4.781, 4.781, 4.781], "face": "(110)", "cells_in_the_ending": 1, "outer_planes_before_relaxing": "LaSn, Sn₂ at 1.7 Å", "on_the_relaxed_bare_face": "each element's outermost atom lies at a depth of 0.0 Å for Sn and 0.3 Å for La", "note": "The lattice lengths are the unstrained crystal's, and the bare levels the strained film's.", "bare_work_function_eV": 3.3}, "fit": "3 cells of LaSn₃(110) on 2 of CdGeAs₂(110), with [1-11] along [1-10], in 95.0 Å² and 136 atoms; the film is strained by +1.8% and −3.8% in the plane and +1.6% along its normal", "values": {"electron_barrier_eV": 0.12, "hole_barrier_eV": 0.33, "work_of_separation_J_per_m2": 1.11, "shortest_distance_across_A": 2.79, "interface_dipole_eV": -1.45}, "standard_errors": {"electron_barrier_eV": 0.2, "hole_barrier_eV": 0.2, "interface_dipole_eV": 0.2}, "definitions": {"electron_barrier_eV": "The substrate's conduction edge less the Fermi level.", "hole_barrier_eV": "The Fermi level less the substrate's valence edge.", "work_of_separation_J_per_m2": "The energy to part the interface into two relaxed slabs, with the film still strained.", "shortest_distance_across_A": "The shortest distance between an atom of the substrate and one of the film.", "interface_dipole_eV": "How far joining raises the film's levels against the substrate's, from where a common vacuum level puts them.", "standard_errors": "Rough allowances for tied endings, a field in a slab, charge in r²SCAN's bands or a semimetal's gap on the k-mesh. They aren't statistical, and leave out the method's own error."}, "search": ["the learned potential PET-MAD, with D3's dispersion, relaxed 64 placings of 3 pairs of endings, and has a work of separation of 1.17 J/m² for this one", "CdGeAs₂ ends, before relaxing and in one cell of its face, in CdGeAs₂, CdGeAs₂ at 2.2 Å", "LaSn₃ ends, before relaxing and in one cell of its face, in LaSn, Sn₂ at 1.7 Å"], "other_endings": ["in the same DFT with LaSn₃ ending in Sn, LaSn at 1.7 Å (the cut goes through a plane of Sn₂, and leaves it partly filled, with Sn), which ranks 0.23 J/m² behind: electron barrier 0.03 eV, hole barrier 0.42 eV, dipole −0.58 eV and work of separation 0.91 J/m², with a bare work function of 4.08 eV for LaSn₃ and Sn–As nearest across (its joined cell's furthest atom, of Sn, moved 1.15 Å; less sure, for charge in r²SCAN's own bands)", "in the same DFT with LaSn₃ ending in Sn₂, LaSn at 1.7 Å, which ranks 0.24 J/m² behind: electron barrier 0.02 eV, hole barrier 0.43 eV, dipole −0.39 eV and work of separation 0.87 J/m², with a bare work function of 4.26 eV for LaSn₃ and Sn–As nearest across (its joined cell's furthest atom, of Sn, moved 0.59 Å; less sure, for charge in r²SCAN's own bands)"], "bonding": "shortest distance across 2.79 Å (Sn–As, the film's atom first); contacts within 1.17 times their covalent radii and 0.7 Å of both atoms' shortest: Sn–As 1.1 per nm² at 2.79 Å, Sn–Ge 1.1 per nm² at 2.80 Å, La–As 5.3 per nm² at 2.92–3.42 Å, Sn–Cd 2.1 per nm² at 3.11–3.12 Å, La–Ge 3.2 per nm² at 3.27–3.66 Å, La–Cd 3.2 per nm² at 3.33–3.80 Å", "structure": {"cell_A": [[5.049, 6.749, 0.0], [-9.02, 6.749, 0.0], [0.0, 0.0, 50.4]], "symbols": "As Cd Ge As As Cd Ge As As Cd Ge As As Cd Ge As As Cd Ge As As Cd Ge As As Cd Ge As As Cd Ge As As Cd Ge As As Cd Ge As As Cd Ge As As Cd Ge As As Cd Ge As As Cd Ge As As Cd Ge As As Cd Ge As As Cd Ge As As Cd Ge As As Cd Ge As As Cd Ge As As Cd Ge As As Cd Ge As Sn Sn La Sn Sn Sn La Sn Sn Sn La Sn Sn Sn La Sn Sn Sn La Sn Sn Sn La Sn Sn Sn La Sn Sn Sn La Sn Sn Sn La Sn Sn Sn La Sn Sn Sn La Sn Sn Sn La Sn", "substrate_atoms": 88, "positions_from_the_learned_potential_A": [[2.6, 6.12, 7.47], [2.2, 3.68, 8.34], [-2.47, 6.91, 8.4], [-0.2, 2.53, 7.89], [-0.9, 5.86, 9.89], [-5.42, 6.72, 9.91], [-3.01, 10.17, 10.0], [-5.31, 9.35, 10.19], [0.17, 2.64, 12.01], [-1.98, 6.76, 12.15], [2.5, 3.36, 12.15], [2.59, 5.81, 12.23], [-5.44, 9.18, 14.12], [-2.98, 10.12, 14.24], [-5.5, 6.75, 14.24], [-0.79, 6.0, 14.36], [2.73, 6.0, 16.23], [2.52, 3.37, 16.35], [-1.99, 6.75, 16.35], [0.06, 2.43, 16.47], [-0.93, 5.81, 18.33], [-5.5, 6.75, 18.46], [-2.98, 10.12, 18.46], [-5.3, 9.38, 18.58], [0.21, 2.63, 20.44], [-1.99, 6.75, 20.56], [2.52, 3.37, 20.56], [2.59, 5.81, 20.68], [-5.44, 9.18, 22.55], [-2.98, 10.12, 22.67], [-5.5, 6.75, 22.67], [-0.79, 6.0, 22.79], [2.78, 5.95, 24.61], [2.47, 3.33, 24.77], [-2.01, 6.78, 24.74], [-0.0, 2.46, 24.93], [-0.87, 5.84, 26.67], [-5.36, 6.68, 27.0], [-3.14, 10.1, 26.82], [-5.44, 9.32, 27.03], [0.11, 2.87, 29.1], [0.07, 0.22, 28.83], [-6.37, 10.09, 29.2], [2.55, 5.82, 28.94], [-4.44, 6.12, 7.47], [-4.83, 3.68, 8.34], [4.57, 6.91, 8.4], [-2.18, 9.28, 7.89], [-2.89, 12.61, 9.89], [1.62, 6.72, 9.91], [-1.03, 3.42, 10.0], [-3.33, 2.6, 10.19], [-1.82, 9.39, 12.01], [0.01, 0.01, 12.15], [0.51, 10.11, 12.15], [-4.45, 5.81, 12.23], [1.59, 9.18, 14.12], [-0.99, 3.37, 14.24], [1.53, 6.75, 14.24], [-7.82, 6.0, 14.36], [-4.3, 6.0, 16.23], [0.54, 10.12, 16.35], [5.05, 6.75, 16.35], [-1.92, 9.18, 16.47], [-2.92, 12.56, 18.33], [1.53, 6.75, 18.46], [-0.99, 3.37, 18.46], [-3.31, 2.63, 18.58], [-1.78, 9.38, 20.44], [5.05, 6.75, 20.56], [0.54, 10.12, 20.56], [-4.45, 5.81, 20.68], [1.59, 9.18, 22.55], [-0.99, 3.37, 22.67], [1.53, 6.75, 22.67], [-7.82, 6.0, 22.79], [-4.31, 5.99, 24.67], [-4.49, 3.36, 24.79], [-8.99, 6.78, 24.78], [-1.93, 9.21, 24.89], [-2.86, 12.55, 26.74], [1.57, 6.83, 26.73], [-1.02, 3.4, 26.97], [-3.37, 2.67, 27.1], [-2.1, 9.5, 28.93], [-1.83, 6.77, 28.89], [0.32, 10.14, 29.06], [-4.37, 5.81, 29.34], [-3.12, 10.76, 42.93], [-4.51, 5.33, 42.92], [-0.63, 9.17, 41.34], [-3.82, 8.05, 41.47], [-4.78, 5.22, 39.65], [-2.86, 10.86, 39.65], [-3.82, 8.04, 38.01], [-0.63, 9.17, 38.01], [-2.89, 10.85, 36.29], [-4.75, 5.23, 36.29], [-0.62, 9.17, 34.72], [-3.86, 8.07, 34.61], [-4.74, 5.22, 32.94], [-2.7, 10.86, 32.89], [-4.03, 8.19, 31.18], [-0.31, 8.79, 31.4], [-0.47, 1.77, 42.93], [-5.84, 9.83, 42.92], [-7.01, 6.92, 41.34], [3.88, 5.8, 41.47], [-6.1, 9.72, 39.65], [-0.21, 1.87, 39.65], [3.88, 5.79, 38.01], [-7.01, 6.92, 38.01], [-0.24, 1.85, 36.29], [-6.08, 9.73, 36.29], [-7.02, 6.88, 34.7], [3.93, 5.68, 34.74], [-6.17, 9.62, 33.08], [-0.15, 1.85, 32.85], [3.82, 5.55, 31.55], [-7.15, 6.78, 31.23], [-1.79, 6.27, 42.93], [1.86, 7.58, 42.92], [0.69, 4.67, 41.34], [-2.5, 3.55, 41.47], [1.6, 7.47, 39.65], [-1.53, 6.36, 39.65], [-2.5, 3.54, 38.01], [0.69, 4.67, 38.01], [-1.57, 6.35, 36.29], [1.62, 7.48, 36.29], [0.66, 4.73, 34.53], [-2.48, 3.61, 34.61], [1.85, 7.65, 33.02], [-1.77, 6.45, 33.05], [-2.27, 3.81, 31.15], [0.44, 5.84, 30.78]], "relaxed_positions_A": [[2.6, 6.12, 7.47], [2.2, 3.68, 8.34], [-2.47, 6.91, 8.4], [-0.2, 2.53, 7.89], [-0.9, 5.86, 9.89], [-5.42, 6.72, 9.91], [-3.01, 10.17, 10.0], [-5.31, 9.35, 10.19], [0.17, 2.64, 12.01], [-1.98, 6.76, 12.15], [2.5, 3.36, 12.15], [2.59, 5.81, 12.23], [-5.44, 9.18, 14.12], [-2.98, 10.12, 14.24], [-5.5, 6.75, 14.24], [-0.79, 6.0, 14.36], [2.73, 6.0, 16.23], [2.52, 3.37, 16.35], [-1.99, 6.75, 16.35], [0.06, 2.43, 16.47], [-0.93, 5.81, 18.33], [-5.5, 6.75, 18.46], [-2.98, 10.12, 18.46], [-5.3, 9.38, 18.58], [0.21, 2.63, 20.44], [-1.99, 6.75, 20.56], [2.52, 3.37, 20.56], [2.59, 5.81, 20.68], [-5.44, 9.18, 22.55], [-2.98, 10.12, 22.67], [-5.5, 6.75, 22.67], [-0.79, 6.0, 22.79], [2.78, 5.95, 24.62], [2.46, 3.33, 24.77], [-2.01, 6.76, 24.75], [-0.01, 2.44, 24.94], [-0.87, 5.81, 26.66], [-5.35, 6.68, 27.02], [-3.15, 10.07, 26.85], [-5.46, 9.33, 27.04], [0.1, 2.84, 29.12], [0.03, 0.2, 28.79], [-6.36, 10.05, 29.25], [2.51, 5.79, 28.97], [-4.44, 6.12, 7.47], [-4.83, 3.68, 8.34], [4.57, 6.91, 8.4], [-2.18, 9.28, 7.89], [-2.89, 12.61, 9.89], [1.62, 6.72, 9.91], [-1.03, 3.42, 10.0], [-3.33, 2.6, 10.19], [-1.82, 9.39, 12.01], [0.01, 0.01, 12.15], [0.51, 10.11, 12.15], [-4.45, 5.81, 12.23], [1.59, 9.18, 14.12], [-0.99, 3.37, 14.24], [1.53, 6.75, 14.24], [-7.82, 6.0, 14.36], [-4.3, 6.0, 16.23], [0.54, 10.12, 16.35], [5.05, 6.75, 16.35], [-1.92, 9.18, 16.47], [-2.92, 12.56, 18.33], [1.53, 6.75, 18.46], [-0.99, 3.37, 18.46], [-3.31, 2.63, 18.58], [-1.78, 9.38, 20.44], [5.05, 6.75, 20.56], [0.54, 10.12, 20.56], [-4.45, 5.81, 20.68], [1.59, 9.18, 22.55], [-0.99, 3.37, 22.67], [1.53, 6.75, 22.67], [-7.82, 6.0, 22.79], [-4.32, 6.0, 24.67], [-4.53, 3.38, 24.77], [-8.99, 6.76, 24.78], [-1.96, 9.19, 24.9], [-2.85, 12.52, 26.74], [1.57, 6.81, 26.74], [-1.01, 3.38, 26.98], [-3.38, 2.66, 27.05], [-2.07, 9.52, 28.97], [-1.81, 6.78, 28.88], [0.36, 10.12, 29.03], [-4.33, 5.79, 29.34], [-3.11, 10.79, 42.99], [-4.51, 5.36, 42.98], [-0.63, 9.2, 41.4], [-3.82, 8.07, 41.53], [-4.78, 5.25, 39.72], [-2.86, 10.89, 39.72], [-3.82, 8.06, 38.07], [-0.63, 9.19, 38.07], [-2.89, 10.88, 36.35], [-4.75, 5.25, 36.36], [-0.61, 9.2, 34.75], [-3.86, 8.06, 34.68], [-4.79, 5.21, 32.96], [-2.77, 10.87, 33.01], [-3.97, 8.13, 31.25], [-0.33, 8.84, 31.42], [-0.47, 1.79, 42.99], [-5.84, 9.86, 42.98], [-7.01, 6.95, 41.4], [3.88, 5.82, 41.53], [-6.1, 9.75, 39.72], [-0.21, 1.89, 39.72], [3.88, 5.81, 38.07], [-7.0, 6.94, 38.07], [-0.24, 1.88, 36.35], [-6.08, 9.75, 36.36], [-7.03, 6.9, 34.77], [3.91, 5.71, 34.78], [-6.16, 9.64, 33.08], [-0.15, 1.87, 32.91], [3.82, 5.62, 31.57], [-7.13, 6.8, 31.28], [-1.79, 6.29, 42.99], [1.86, 7.61, 42.98], [0.69, 4.7, 41.4], [-2.5, 3.57, 41.53], [1.6, 7.5, 39.72], [-1.53, 6.39, 39.72], [-2.5, 3.57, 38.07], [0.69, 4.69, 38.07], [-1.57, 6.38, 36.35], [1.62, 7.5, 36.36], [0.69, 4.74, 34.61], [-2.47, 3.67, 34.67], [1.82, 7.65, 33.05], [-1.76, 6.41, 33.16], [-2.26, 3.79, 31.18], [0.44, 5.86, 30.84]], "largest_force_eV_per_A": 0.016}, "notes_on_the_results": {"warnings": ["The Fermi level has reached r²SCAN's own conduction band, whose carriers hold it back, so the barriers are less sure. The edges are read just behind the relaxed atoms.", "The joined cell has rearranged, moving an atom of Sn in LaSn₃ by 1.3 Å, and another search could end elsewhere."]}, "run_times": ["structure search with the learned potential PET-MAD and D3 (136 atoms): 225 s on 16 vCPUs (Intel Xeon).", "r²SCAN+rVV10 potentials and edges of a bulk crystal in our DFT code (8 atoms): 8 s on 16 vCPUs (AMD EPYC).", "HSE06 band edges of a bulk crystal in our DFT code (8 atoms): 21 s on 16 vCPUs (AMD EPYC).", "r²SCAN+rVV10 relaxation of a slab in our DFT code, 7 runs (48 to 136 atoms): 50 to 484 s each on 16 vCPUs (AMD EPYC, Intel Xeon).", "r²SCAN+rVV10 single point of a slab in our DFT code, 3 runs (136 atoms): 232 to 235 s each on 60 vCPUs (AMD EPYC, Intel Xeon).", "r²SCAN+rVV10 single point of a slab in our DFT code, 4 runs (48 to 88 atoms): 71 to 356 s each on 16 vCPUs (Intel Xeon)."]}